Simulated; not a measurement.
{"formula": "Ba2BeH6", "space_group": "P-3m1", "property": "effective masses", "method": {"name": "r²SCAN without spin–orbit coupling or phonons, as the bare bands' conductivity masses, averaged over each edge's carriers at 300 K", "program": "The DFT code and BoltzTraP2 26.3.1", "known_error": "In our tests against HSE06 with spin–orbit coupling, r²SCAN's mean masses were 8% off for the electrons of 12 semiconductors and 13% off for the holes of nine, which were mostly too light."}, "notes": ["A carrier's mass is the harmonic mean over directions.", "The distance to the next band is the least at one k-point, among the states within 0.1 eV of the edge.", "Coordinates of k are in the reciprocal axes of the conventional cell.", "The remaining notes are on the crystal's structure and ground state.", "The gap in r²SCAN is typically 20 to 30% too narrow, by our tests."], "structure": {"cell": {"a": 5.32, "c": 4.537}, "sites": [["Ba", "2d", "1/3", "2/3", 0.2604], ["Be", "1a", 0, 0, 0], ["H", "6i", 0.1525, 0.8475, 0.7988]], "relaxed_in": "r²SCAN", "starting_structure": "a guess, made by putting other elements into another crystal's structure, and relaxing or resizing it with learned potentials"}, "values": {"electron_mass_mₑ": 0.47, "electron_masses_by_direction_mₑ": {"in the ab plane": 0.73, "along c": 0.28}, "electron_density_of_states_mass_mₑ": 0.83, "effective_density_of_conduction_states_at_300_K_per_cm3": 1.9e+19, "conduction_bottom_at": "K", "distance_to_the_next_conduction_band_eV": 1.43, "hole_mass_mₑ": 0.62, "hole_density_of_states_mass_mₑ": 2.5, "effective_density_of_valence_states_at_300_K_per_cm3": 1e+20, "valence_top_at": "near k = (0.35, 0, 0.07)", "distance_to_the_next_valence_band_eV": 0.75}, "ground_state": {"method": "r²SCAN", "program": "dft", "energy_above_hull_meV_per_atom": 97, "magnetic_order": "none"}, "run_times": {"this_property": ["r²SCAN single point with band energies, 3 runs (9 atoms, 5×5×5 k-mesh): from 3 s (bands at 1 k-point) to 11 s (bands at 70 k-points) on 4 vCPUs (Intel Xeon), summing to 24 s.", "r²SCAN single point with band energies, 4 runs (9 atoms, 5×5×5 k-mesh): from 2 s (bands at 229 k-points) to 7 s (bands at 251 k-points) on 16 vCPUs, summing to 19 s.", "BoltzTraP2, band interpolation and Boltzmann transport (9 atoms, 3 bands, 559 irreducible k-points): 41 s on 4 vCPUs (Intel Xeon).", "Together these used 9.4 vCPU-minutes."]}}